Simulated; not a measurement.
{"series": "Thermal ALD on tetragonal WSi₂(112) with SiCl4 and then H2", "what_changes": "the metal's precursor", "about": "These values are gathered from the members' own records, and the series may have further members that aren't given here. A pair of members is compared in the methods that have both. The methods disagree on it if two put it in opposite orders, each by more than any stated margin, and it's otherwise too close to tell if one is within that margin. Signs are counted likewise. A percentage is null where the mean size is within the margin. Agreement between methods doesn't show that they're right.", "quantities": [{"quantity": "the lowest temperature at which the precursor by itself goes on depositing its metal, or a carbide, nitride, oxide or phosphide of it, in K", "methods_and_checks": ["Our own mean-field simulations of thermal ALD on one face of the film, every 25 °C from 50 to 650 °C, with rate constants from plane-wave DFT: rev-vdW-DF2's structures and vibrations, and each functional's single points. Doses are 10 Pa of the precursor for 2 s and 100 Pa of each co-reactant for 10 s. optB88-vdW is close kin to rev-vdW-DF2, and RPBE has no dispersion, which can give a molecule a false barrier to landing. The model has only the film's own surface and buries free carbon only where a quantity says so, so it can miss the decomposition that ends a real window. It assumes that by-products never return, so that an uphill cycle can run, that a dose of Si or B limits itself, and that just one layer of a compound film can react in a cycle, and mixes freely. It also assumes that H and a co-reactant's own species don't crowd the precursor's, though in DFT's layers they do. Many windows rest on that, so a note gives rev-vdW-DF2's value with shared crowding where it differs. Each cycle has its own list of steps, whose choice can change a carbon-bearing precursor's growth hundreds of times, and decide whether there is any. A full layer can jam, since a step's products need their whole size in it, which can give a false lack of growth. Growth can be very sensitive to those sizes: making one residue 7% smaller cut one cycle's a hundredfold, and giving fragments that differ only in H their own sizes, in place of one, moved some onsets by over 200 K, in several functionals alike. Growth counts as the film's where it's near its composition, the precursor doesn't go on depositing with its residues, and no one foreign solid stays favoured, with over one atom a nm² of its foreign elements on the face, through all the doses (in unlimited growth, the precursor's) of the last cycle, or of most of the last ones where they swing. One usually is after some dose, so a real film may be impure. Growth doesn't count as self-limited where a longer dose of the precursor, or of a co-reactant with Al or Zn, was found to raise the deposit steeply, to several layers. All four functionals put every checked deposition from a halide, a carbonyl or RuO4 too far uphill, by about half of its enthalpy's mean size, so a lack of growth, or etching, may be false even where they agree. This model missed our pass mark against published processes (70% of each outcome right, and temperatures within 50 K, better than guessing their median and 75% in order). So did an earlier version, whose cases guided its changes. It ran at its own doses, on flat faces, and is fitted to no case, but wasn't built blind to any. Growth counted, self-limited or not, at any temperature that the paper tried, unless one foreign solid stayed favoured. The figures are rev-vdW-DF2's. Its new cases are too few for a pass. Of 6 processes that grew the metal, it grew it in 3, but all of those are just old cases with one more dose. In 6 that grew an oxide or a nitride, it grew no metal, but nothing else either. For 7 precursors, its temperatures of decomposition were a mean 219 K from the published ones (42% of the absolute temperature; +162 K with its sign), or 120 K (23%; +40 K) if their carbon can become graphite, against 85 K for guessing their median. Many of the published ones are only upper bounds, and one is disputed. On the old cases, which are no test of the changes, it grew the metal in 19 of the 24 that did (RPBE in 4, and rev-vdW-DF2 in 2 if every adsorbate crowds every other), and wrongly in 3 of the 11 that didn't. It was off by 78 K (16%; +58 K) in 18 lowest reported temperatures of growth, against 47 K for guessing, and by 267 K (50%; +255 K) in 8 of decomposition, or 126 K (24%; +37 K) with graphite, against 86 K. Temperatures outside 50 to 650 °C count as those ends, and without graphite 9 of the 15 precursors didn't decompose below 650 °C. Most of the processes that grew the metal burn the ligands of Ru, Rh or Ir, and none confirms the model's growth from a chloride, or of a silicide or an aluminide. The model also missed our pass mark on published processes for Co, Cu, Ni, Pt, W and four nitrides, with no silicide or aluminide among them. They were listed beforehand, but the model was then changed after runs on closely related cycles, and a few weren't calculated. In rev-vdW-DF2 it grew the metal in 13 of 15 that did (7 if every adsorbate crowds every other, and 4 in RPBE), though two of those were only a Cu precursor's own decomposition. The count stayed at 13 until more of nitrogen's steps were added, which made it 14, but that came after these results had been seen, so the gain is no test. It grew the metal in just 2 of 12 more that had been set aside as poorer tests. It grew a conducting nitride in 2 of 10 that did, and only from 450 °C. Of 28 that gave an oxide, another nitride or nothing, it wrongly grew the conductor in 11 (4 with that crowding), and nothing in 14. With O₂ or O₃ as the only co-reactant, all 12 processes of Co, Cu, Ni and W really gave oxides, but it gave the metal in 7. It was off by a mean 122 K (23% of the absolute temperature; +89 K with its sign) in 11 lowest reported temperatures of growth, most of all on the nitrides, against 79 K for guessing their median. In 11 temperatures of decomposition, many only bounds and none on Cu or Ni, it was off by 264 K (51%; +264 K), or 135 K (26%; +84 K) with graphite, against 66 K. Those figures count as 650 °C the 2 that didn't grow below that, and the 7 that didn't decompose (1 with graphite)."], "members": [{"member": "W((CH3)3CN)2(N(CH3)2)2", "note": "No temperature can be given in RPBE. Any metal from the precursor by itself grows at this compound face's rates, though it would soon cover the face, so such growth may be false. The precursor's carbon has no sink in the model's main runs, so any that stays shuts the face, and limits the growth by assumption. A lack of deposition by the precursor alone, or a window's upper end, is therefore no sign that it's stable. In the other limit, if its carbon can also become graphite with no barrier, which may be too easy, the precursor alone first goes on depositing at 600 °C in rev-vdW-DF2. Only bare C atoms and chains become graphite, so any other fragments can jam the face, and delay that by over 100 K. Near or below the simulated amounts of N*, DFT's layers rebuild the face or react, so their saturation is unsure, and a real face may go on reacting.", "rev-vdW-DF2": 873.0, "r²SCAN+rVV10": 873.0, "optB88-vdW": 873.0}, {"member": "W(C6H6)2", "note": "No temperature can be given in rev-vdW-DF2, r²SCAN+rVV10, optB88-vdW and RPBE. The precursor's carbon has no sink in the model's main runs, so any that stays shuts the face, and limits the growth by assumption. A lack of deposition by the precursor alone, or a window's upper end, is therefore no sign that it's stable. In the other limit, if its carbon can also become graphite with no barrier, which may be too easy, the precursor alone first goes on depositing at 650 °C in rev-vdW-DF2. Only bare C atoms and chains become graphite, so any other fragments can jam the face, and delay that by over 100 K."}, {"member": "W(CH3)6", "note": "No temperature can be given in RPBE. With shared crowding, 573 K. Any metal from the precursor by itself grows at this compound face's rates, though it would soon cover the face, so such growth may be false. The precursor's carbon has no sink in the model's main runs, so any that stays shuts the face, and limits the growth by assumption. A lack of deposition by the precursor alone, or a window's upper end, is therefore no sign that it's stable. In the other limit, if its carbon can also become graphite with no barrier, which may be too easy, the precursor alone first goes on depositing at 275 °C in rev-vdW-DF2. Only bare C atoms and chains become graphite, so any other fragments can jam the face, and delay that by over 100 K. Near or below the simulated amounts of CHC*, DFT's layers rebuild the face or react, so their saturation is unsure, and a real face may go on reacting.", "rev-vdW-DF2": 548.0, "r²SCAN+rVV10": 523.0, "optB88-vdW": 573.0}, {"member": "W(CO)6", "note": "No temperature can be given in RPBE. Any metal from the precursor by itself grows at this compound face's rates, though it would soon cover the face, so such growth may be false. The precursor's carbon has no sink in the model's main runs, so any that stays shuts the face, and limits the growth by assumption. A lack of deposition by the precursor alone, or a window's upper end, is therefore no sign that it's stable. In the other limit, if its carbon can also become graphite with no barrier, which may be too easy, the precursor alone first goes on depositing at 250 °C in rev-vdW-DF2. Only bare C atoms and chains become graphite, so any other fragments can jam the face, and delay that by over 100 K.", "rev-vdW-DF2": 523.0, "r²SCAN+rVV10": 573.0, "optB88-vdW": 523.0}, {"member": "WBr5", "note": "None up to 923 K in r²SCAN+rVV10 and optB88-vdW. Any metal from the precursor by itself grows at this compound face's rates, though it would soon cover the face, so such growth may be false. WBr4 (which is assumed to be as volatile as WCl4) leaves as fast as its vapour pressure in the model allows at 150 °C in rev-vdW-DF2; 200 °C in optB88-vdW. That rate is an upper bound, and the pressure can be several powers of ten off, so any etching, onset or end of growth there is unsure. Near or below the simulated amounts of Br*, DFT's layers rebuild the face or react, so their saturation is unsure, and a real face may go on reacting.", "rev-vdW-DF2": 923.0, "RPBE": 623.0}, {"member": "WCl5", "note": "None up to 923 K in rev-vdW-DF2, r²SCAN+rVV10, optB88-vdW and RPBE. WCl4 leaves as fast as its vapour pressure in the model allows at 125 °C in rev-vdW-DF2; 75 °C in r²SCAN+rVV10. That rate is an upper bound, and the pressure can be several powers of ten off, so any etching, onset or end of growth there is unsure. Near or below the simulated amounts of Cl*, DFT's layers rebuild the face or react, so their saturation is unsure, and a real face may go on reacting."}, {"member": "WCl6", "note": "None up to 923 K in rev-vdW-DF2, r²SCAN+rVV10, optB88-vdW and RPBE. Near or below the simulated amounts of Cl*, DFT's layers rebuild the face or react, so their saturation is unsure, and a real face may go on reacting."}, {"member": "WF6", "note": "None up to 923 K in rev-vdW-DF2, r²SCAN+rVV10, optB88-vdW and RPBE. Near or below the simulated amounts of F*, DFT's layers rebuild the face or react, so their saturation is unsure, and a real face may go on reacting."}, {"member": "WO2Cl2", "note": "None up to 923 K in rev-vdW-DF2, r²SCAN+rVV10, optB88-vdW and RPBE. SiO leaves as fast as its vapour pressure in the model allows at 550 °C in rev-vdW-DF2; 425 °C in RPBE. That rate is an upper bound, and the pressure can be several powers of ten off, so any etching, onset or end of growth there is unsure. In rev-vdW-DF2 WO2Cl2's dose is over 10,000 times its vapour pressure at 50 °C, so it would probably just condense there. The model doesn't let it, so any growth there may be false. Near or below the simulated amounts of O*, DFT's layers rebuild the face or react, so their saturation is unsure, and a real face may go on reacting."}, {"member": "WOCl4", "note": "None up to 923 K in rev-vdW-DF2, r²SCAN+rVV10, optB88-vdW and RPBE. WOCl3 leaves as fast as its vapour pressure in the model allows at 150 °C in optB88-vdW. That rate is an upper bound, and the pressure can be several powers of ten off, so any etching, onset or end of growth there is unsure. Near or below the simulated amounts of O*, DFT's layers rebuild the face or react, so their saturation is unsure, and a real face may go on reacting."}, {"member": "WOF4", "note": "None up to 923 K in rev-vdW-DF2, r²SCAN+rVV10, optB88-vdW and RPBE. Near or below the simulated amounts of F* and O*, DFT's layers rebuild the face or react, so their saturation is unsure, and a real face may go on reacting."}], "agreement": {"margin": 25.0, "all methods but RPBE": {"on_each_member's_sign": {"agree": 3, "disagree": 0}, "on_each_pair's_order": {"agree": 2, "disagree": 1}}, "all methods": {"on_each_member's_sign": {"agree": 4, "disagree": 0}, "on_each_pair's_order": {"agree": 2, "disagree": 1}}, "r²SCAN+rVV10 against rev-vdW-DF2": {"on_each_member's_sign": {"agree": 3, "disagree": 0}, "on_each_pair's_order": {"agree": 2, "disagree": 0, "too_close_to_tell": 1}, "mean_difference": 8.33, "mean_absolute_difference_as_percent_of_the_mean_size": 3.9, "mean_absolute_difference_in_changes_between_members_as_percent_of_their_mean_size": 21.4}, "optB88-vdW against rev-vdW-DF2": {"on_each_member's_sign": {"agree": 3, "disagree": 0}, "on_each_pair's_order": {"agree": 2, "disagree": 0, "too_close_to_tell": 1}, "mean_difference": 8.33, "mean_absolute_difference_as_percent_of_the_mean_size": 1.3, "mean_absolute_difference_in_changes_between_members_as_percent_of_their_mean_size": 7.1}}}, {"quantity": "the lowest temperature at which one dose of the precursor by itself leaves a C atom a nm² in broken ligands, in K", "methods_and_checks": ["Our own mean-field simulations of thermal ALD on one face of the film, every 25 °C from 50 to 650 °C, with rate constants from plane-wave DFT: rev-vdW-DF2's structures and vibrations, and each functional's single points. Doses are 10 Pa of the precursor for 2 s and 100 Pa of each co-reactant for 10 s. optB88-vdW is close kin to rev-vdW-DF2, and RPBE has no dispersion, which can give a molecule a false barrier to landing. The model has only the film's own surface and buries free carbon only where a quantity says so, so it can miss the decomposition that ends a real window. It assumes that by-products never return, so that an uphill cycle can run, that a dose of Si or B limits itself, and that just one layer of a compound film can react in a cycle, and mixes freely. It also assumes that H and a co-reactant's own species don't crowd the precursor's, though in DFT's layers they do. Many windows rest on that, so a note gives rev-vdW-DF2's value with shared crowding where it differs. Each cycle has its own list of steps, whose choice can change a carbon-bearing precursor's growth hundreds of times, and decide whether there is any. A full layer can jam, since a step's products need their whole size in it, which can give a false lack of growth. Growth can be very sensitive to those sizes: making one residue 7% smaller cut one cycle's a hundredfold, and giving fragments that differ only in H their own sizes, in place of one, moved some onsets by over 200 K, in several functionals alike. Growth counts as the film's where it's near its composition, the precursor doesn't go on depositing with its residues, and no one foreign solid stays favoured, with over one atom a nm² of its foreign elements on the face, through all the doses (in unlimited growth, the precursor's) of the last cycle, or of most of the last ones where they swing. One usually is after some dose, so a real film may be impure. Growth doesn't count as self-limited where a longer dose of the precursor, or of a co-reactant with Al or Zn, was found to raise the deposit steeply, to several layers. All four functionals put every checked deposition from a halide, a carbonyl or RuO4 too far uphill, by about half of its enthalpy's mean size, so a lack of growth, or etching, may be false even where they agree. This model missed our pass mark against published processes (70% of each outcome right, and temperatures within 50 K, better than guessing their median and 75% in order). So did an earlier version, whose cases guided its changes. It ran at its own doses, on flat faces, and is fitted to no case, but wasn't built blind to any. Growth counted, self-limited or not, at any temperature that the paper tried, unless one foreign solid stayed favoured. The figures are rev-vdW-DF2's. Its new cases are too few for a pass. Of 6 processes that grew the metal, it grew it in 3, but all of those are just old cases with one more dose. In 6 that grew an oxide or a nitride, it grew no metal, but nothing else either. For 7 precursors, its temperatures of decomposition were a mean 219 K from the published ones (42% of the absolute temperature; +162 K with its sign), or 120 K (23%; +40 K) if their carbon can become graphite, against 85 K for guessing their median. Many of the published ones are only upper bounds, and one is disputed. On the old cases, which are no test of the changes, it grew the metal in 19 of the 24 that did (RPBE in 4, and rev-vdW-DF2 in 2 if every adsorbate crowds every other), and wrongly in 3 of the 11 that didn't. It was off by 78 K (16%; +58 K) in 18 lowest reported temperatures of growth, against 47 K for guessing, and by 267 K (50%; +255 K) in 8 of decomposition, or 126 K (24%; +37 K) with graphite, against 86 K. Temperatures outside 50 to 650 °C count as those ends, and without graphite 9 of the 15 precursors didn't decompose below 650 °C. Most of the processes that grew the metal burn the ligands of Ru, Rh or Ir, and none confirms the model's growth from a chloride, or of a silicide or an aluminide. The model also missed our pass mark on published processes for Co, Cu, Ni, Pt, W and four nitrides, with no silicide or aluminide among them. They were listed beforehand, but the model was then changed after runs on closely related cycles, and a few weren't calculated. In rev-vdW-DF2 it grew the metal in 13 of 15 that did (7 if every adsorbate crowds every other, and 4 in RPBE), though two of those were only a Cu precursor's own decomposition. The count stayed at 13 until more of nitrogen's steps were added, which made it 14, but that came after these results had been seen, so the gain is no test. It grew the metal in just 2 of 12 more that had been set aside as poorer tests. It grew a conducting nitride in 2 of 10 that did, and only from 450 °C. Of 28 that gave an oxide, another nitride or nothing, it wrongly grew the conductor in 11 (4 with that crowding), and nothing in 14. With O₂ or O₃ as the only co-reactant, all 12 processes of Co, Cu, Ni and W really gave oxides, but it gave the metal in 7. It was off by a mean 122 K (23% of the absolute temperature; +89 K with its sign) in 11 lowest reported temperatures of growth, most of all on the nitrides, against 79 K for guessing their median. In 11 temperatures of decomposition, many only bounds and none on Cu or Ni, it was off by 264 K (51%; +264 K), or 135 K (26%; +84 K) with graphite, against 66 K. Those figures count as 650 °C the 2 that didn't grow below that, and the 7 that didn't decompose (1 with graphite)."], "members": [{"member": "W((CH3)3CN)2(N(CH3)2)2", "note": "None up to 923 K in RPBE. Perhaps lower in optB88-vdW. With shared crowding, 473 K. Any metal from the precursor by itself grows at this compound face's rates, though it would soon cover the face, so such growth may be false. The precursor's carbon has no sink in the model's main runs, so any that stays shuts the face, and limits the growth by assumption. A lack of deposition by the precursor alone, or a window's upper end, is therefore no sign that it's stable. In the other limit, if its carbon can also become graphite with no barrier, which may be too easy, the precursor alone first goes on depositing at 600 °C in rev-vdW-DF2. Only bare C atoms and chains become graphite, so any other fragments can jam the face, and delay that by over 100 K. Near or below the simulated amounts of N*, DFT's layers rebuild the face or react, so their saturation is unsure, and a real face may go on reacting.", "rev-vdW-DF2": 498.0, "r²SCAN+rVV10": 423.0, "optB88-vdW": 323.0}, {"member": "W(C6H6)2", "note": "None up to 923 K in RPBE. Perhaps lower in rev-vdW-DF2, r²SCAN+rVV10 and optB88-vdW. The precursor's carbon has no sink in the model's main runs, so any that stays shuts the face, and limits the growth by assumption. A lack of deposition by the precursor alone, or a window's upper end, is therefore no sign that it's stable. In the other limit, if its carbon can also become graphite with no barrier, which may be too easy, the precursor alone first goes on depositing at 650 °C in rev-vdW-DF2. Only bare C atoms and chains become graphite, so any other fragments can jam the face, and delay that by over 100 K.", "rev-vdW-DF2": 323.0, "r²SCAN+rVV10": 323.0, "optB88-vdW": 323.0}, {"member": "W(CH3)6", "note": "None up to 923 K in RPBE. With shared crowding, 673 K. Any metal from the precursor by itself grows at this compound face's rates, though it would soon cover the face, so such growth may be false. The precursor's carbon has no sink in the model's main runs, so any that stays shuts the face, and limits the growth by assumption. A lack of deposition by the precursor alone, or a window's upper end, is therefore no sign that it's stable. In the other limit, if its carbon can also become graphite with no barrier, which may be too easy, the precursor alone first goes on depositing at 275 °C in rev-vdW-DF2. Only bare C atoms and chains become graphite, so any other fragments can jam the face, and delay that by over 100 K. Near or below the simulated amounts of CHC*, DFT's layers rebuild the face or react, so their saturation is unsure, and a real face may go on reacting.", "rev-vdW-DF2": 473.0, "r²SCAN+rVV10": 473.0, "optB88-vdW": 498.0}, {"member": "W(CO)6", "note": "None up to 923 K in rev-vdW-DF2, r²SCAN+rVV10, optB88-vdW and RPBE. Any metal from the precursor by itself grows at this compound face's rates, though it would soon cover the face, so such growth may be false. The precursor's carbon has no sink in the model's main runs, so any that stays shuts the face, and limits the growth by assumption. A lack of deposition by the precursor alone, or a window's upper end, is therefore no sign that it's stable. In the other limit, if its carbon can also become graphite with no barrier, which may be too easy, the precursor alone first goes on depositing at 250 °C in rev-vdW-DF2. Only bare C atoms and chains become graphite, so any other fragments can jam the face, and delay that by over 100 K."}], "agreement": {"margin": 25.0, "all methods": {"on_each_member's_sign": {"agree": 3, "disagree": 0}, "on_each_pair's_order": {"agree": 1, "disagree": 0, "too_close_to_tell": 2}}, "r²SCAN+rVV10 against rev-vdW-DF2": {"on_each_member's_sign": {"agree": 3, "disagree": 0}, "on_each_pair's_order": {"agree": 2, "disagree": 0, "too_close_to_tell": 1}, "mean_difference": -25.0, "mean_absolute_difference_as_percent_of_the_mean_size": 5.8, "mean_absolute_difference_in_changes_between_members_as_percent_of_their_mean_size": 42.9}, "optB88-vdW against rev-vdW-DF2": {"on_each_member's_sign": {"agree": 3, "disagree": 0}, "on_each_pair's_order": {"agree": 1, "disagree": 0, "too_close_to_tell": 2}, "mean_difference": -50.0, "mean_absolute_difference_as_percent_of_the_mean_size": 15.5, "mean_absolute_difference_in_changes_between_members_as_percent_of_their_mean_size": 114.3}}}, {"quantity": "the lowest temperature at which the precursor by itself goes on depositing if its carbon can also become graphite with no barrier, in K", "methods_and_checks": ["Our own mean-field simulations of thermal ALD on one face of the film, every 25 °C from 50 to 650 °C, with rate constants from plane-wave DFT: rev-vdW-DF2's structures and vibrations, and each functional's single points. Doses are 10 Pa of the precursor for 2 s and 100 Pa of each co-reactant for 10 s. optB88-vdW is close kin to rev-vdW-DF2, and RPBE has no dispersion, which can give a molecule a false barrier to landing. The model has only the film's own surface and buries free carbon only where a quantity says so, so it can miss the decomposition that ends a real window. It assumes that by-products never return, so that an uphill cycle can run, that a dose of Si or B limits itself, and that just one layer of a compound film can react in a cycle, and mixes freely. It also assumes that H and a co-reactant's own species don't crowd the precursor's, though in DFT's layers they do. Many windows rest on that, so a note gives rev-vdW-DF2's value with shared crowding where it differs. Each cycle has its own list of steps, whose choice can change a carbon-bearing precursor's growth hundreds of times, and decide whether there is any. A full layer can jam, since a step's products need their whole size in it, which can give a false lack of growth. Growth can be very sensitive to those sizes: making one residue 7% smaller cut one cycle's a hundredfold, and giving fragments that differ only in H their own sizes, in place of one, moved some onsets by over 200 K, in several functionals alike. Growth counts as the film's where it's near its composition, the precursor doesn't go on depositing with its residues, and no one foreign solid stays favoured, with over one atom a nm² of its foreign elements on the face, through all the doses (in unlimited growth, the precursor's) of the last cycle, or of most of the last ones where they swing. One usually is after some dose, so a real film may be impure. Growth doesn't count as self-limited where a longer dose of the precursor, or of a co-reactant with Al or Zn, was found to raise the deposit steeply, to several layers. All four functionals put every checked deposition from a halide, a carbonyl or RuO4 too far uphill, by about half of its enthalpy's mean size, so a lack of growth, or etching, may be false even where they agree. This model missed our pass mark against published processes (70% of each outcome right, and temperatures within 50 K, better than guessing their median and 75% in order). So did an earlier version, whose cases guided its changes. It ran at its own doses, on flat faces, and is fitted to no case, but wasn't built blind to any. Growth counted, self-limited or not, at any temperature that the paper tried, unless one foreign solid stayed favoured. The figures are rev-vdW-DF2's. Its new cases are too few for a pass. Of 6 processes that grew the metal, it grew it in 3, but all of those are just old cases with one more dose. In 6 that grew an oxide or a nitride, it grew no metal, but nothing else either. For 7 precursors, its temperatures of decomposition were a mean 219 K from the published ones (42% of the absolute temperature; +162 K with its sign), or 120 K (23%; +40 K) if their carbon can become graphite, against 85 K for guessing their median. Many of the published ones are only upper bounds, and one is disputed. On the old cases, which are no test of the changes, it grew the metal in 19 of the 24 that did (RPBE in 4, and rev-vdW-DF2 in 2 if every adsorbate crowds every other), and wrongly in 3 of the 11 that didn't. It was off by 78 K (16%; +58 K) in 18 lowest reported temperatures of growth, against 47 K for guessing, and by 267 K (50%; +255 K) in 8 of decomposition, or 126 K (24%; +37 K) with graphite, against 86 K. Temperatures outside 50 to 650 °C count as those ends, and without graphite 9 of the 15 precursors didn't decompose below 650 °C. Most of the processes that grew the metal burn the ligands of Ru, Rh or Ir, and none confirms the model's growth from a chloride, or of a silicide or an aluminide. The model also missed our pass mark on published processes for Co, Cu, Ni, Pt, W and four nitrides, with no silicide or aluminide among them. They were listed beforehand, but the model was then changed after runs on closely related cycles, and a few weren't calculated. In rev-vdW-DF2 it grew the metal in 13 of 15 that did (7 if every adsorbate crowds every other, and 4 in RPBE), though two of those were only a Cu precursor's own decomposition. The count stayed at 13 until more of nitrogen's steps were added, which made it 14, but that came after these results had been seen, so the gain is no test. It grew the metal in just 2 of 12 more that had been set aside as poorer tests. It grew a conducting nitride in 2 of 10 that did, and only from 450 °C. Of 28 that gave an oxide, another nitride or nothing, it wrongly grew the conductor in 11 (4 with that crowding), and nothing in 14. With O₂ or O₃ as the only co-reactant, all 12 processes of Co, Cu, Ni and W really gave oxides, but it gave the metal in 7. It was off by a mean 122 K (23% of the absolute temperature; +89 K with its sign) in 11 lowest reported temperatures of growth, most of all on the nitrides, against 79 K for guessing their median. In 11 temperatures of decomposition, many only bounds and none on Cu or Ni, it was off by 264 K (51%; +264 K), or 135 K (26%; +84 K) with graphite, against 66 K. Those figures count as 650 °C the 2 that didn't grow below that, and the 7 that didn't decompose (1 with graphite)."], "members": [{"member": "W((CH3)3CN)2(N(CH3)2)2", "note": "No temperature can be given in RPBE. Any metal from the precursor by itself grows at this compound face's rates, though it would soon cover the face, so such growth may be false. The precursor's carbon has no sink in the model's main runs, so any that stays shuts the face, and limits the growth by assumption. A lack of deposition by the precursor alone, or a window's upper end, is therefore no sign that it's stable. In the other limit, if its carbon can also become graphite with no barrier, which may be too easy, the precursor alone first goes on depositing at 600 °C in rev-vdW-DF2. Only bare C atoms and chains become graphite, so any other fragments can jam the face, and delay that by over 100 K. Near or below the simulated amounts of N*, DFT's layers rebuild the face or react, so their saturation is unsure, and a real face may go on reacting.", "rev-vdW-DF2": 873.0, "r²SCAN+rVV10": 873.0, "optB88-vdW": 873.0}, {"member": "W(C6H6)2", "note": "No temperature can be given in r²SCAN+rVV10, optB88-vdW and RPBE. The precursor's carbon has no sink in the model's main runs, so any that stays shuts the face, and limits the growth by assumption. A lack of deposition by the precursor alone, or a window's upper end, is therefore no sign that it's stable. In the other limit, if its carbon can also become graphite with no barrier, which may be too easy, the precursor alone first goes on depositing at 650 °C in rev-vdW-DF2. Only bare C atoms and chains become graphite, so any other fragments can jam the face, and delay that by over 100 K.", "rev-vdW-DF2": 923.0}, {"member": "W(CH3)6", "note": "No temperature can be given in RPBE. With shared crowding, 573 K. Any metal from the precursor by itself grows at this compound face's rates, though it would soon cover the face, so such growth may be false. The precursor's carbon has no sink in the model's main runs, so any that stays shuts the face, and limits the growth by assumption. A lack of deposition by the precursor alone, or a window's upper end, is therefore no sign that it's stable. In the other limit, if its carbon can also become graphite with no barrier, which may be too easy, the precursor alone first goes on depositing at 275 °C in rev-vdW-DF2. Only bare C atoms and chains become graphite, so any other fragments can jam the face, and delay that by over 100 K. Near or below the simulated amounts of CHC*, DFT's layers rebuild the face or react, so their saturation is unsure, and a real face may go on reacting.", "rev-vdW-DF2": 548.0, "r²SCAN+rVV10": 523.0, "optB88-vdW": 573.0}, {"member": "W(CO)6", "note": "No temperature can be given in RPBE. Any metal from the precursor by itself grows at this compound face's rates, though it would soon cover the face, so such growth may be false. The precursor's carbon has no sink in the model's main runs, so any that stays shuts the face, and limits the growth by assumption. A lack of deposition by the precursor alone, or a window's upper end, is therefore no sign that it's stable. In the other limit, if its carbon can also become graphite with no barrier, which may be too easy, the precursor alone first goes on depositing at 250 °C in rev-vdW-DF2. Only bare C atoms and chains become graphite, so any other fragments can jam the face, and delay that by over 100 K.", "rev-vdW-DF2": 523.0, "r²SCAN+rVV10": 573.0, "optB88-vdW": 523.0}], "agreement": {"margin": 25.0, "all methods": {"on_each_member's_sign": {"agree": 3, "disagree": 0}, "on_each_pair's_order": {"agree": 2, "disagree": 1}}, "r²SCAN+rVV10 against rev-vdW-DF2": {"on_each_member's_sign": {"agree": 3, "disagree": 0}, "on_each_pair's_order": {"agree": 2, "disagree": 0, "too_close_to_tell": 1}, "mean_difference": 8.33, "mean_absolute_difference_as_percent_of_the_mean_size": 3.9, "mean_absolute_difference_in_changes_between_members_as_percent_of_their_mean_size": 21.4}, "optB88-vdW against rev-vdW-DF2": {"on_each_member's_sign": {"agree": 3, "disagree": 0}, "on_each_pair's_order": {"agree": 2, "disagree": 0, "too_close_to_tell": 1}, "mean_difference": 8.33, "mean_absolute_difference_as_percent_of_the_mean_size": 1.3, "mean_absolute_difference_in_changes_between_members_as_percent_of_their_mean_size": 7.1}}}, {"quantity": "the width of the film's window of self-limited growth up to 400 °C, in K (25 for each temperature in it)", "methods_and_checks": ["Our own mean-field simulations of thermal ALD on one face of the film, every 25 °C from 50 to 650 °C, with rate constants from plane-wave DFT: rev-vdW-DF2's structures and vibrations, and each functional's single points. Doses are 10 Pa of the precursor for 2 s and 100 Pa of each co-reactant for 10 s. optB88-vdW is close kin to rev-vdW-DF2, and RPBE has no dispersion, which can give a molecule a false barrier to landing. The model has only the film's own surface and buries free carbon only where a quantity says so, so it can miss the decomposition that ends a real window. It assumes that by-products never return, so that an uphill cycle can run, that a dose of Si or B limits itself, and that just one layer of a compound film can react in a cycle, and mixes freely. It also assumes that H and a co-reactant's own species don't crowd the precursor's, though in DFT's layers they do. Many windows rest on that, so a note gives rev-vdW-DF2's value with shared crowding where it differs. Each cycle has its own list of steps, whose choice can change a carbon-bearing precursor's growth hundreds of times, and decide whether there is any. A full layer can jam, since a step's products need their whole size in it, which can give a false lack of growth. Growth can be very sensitive to those sizes: making one residue 7% smaller cut one cycle's a hundredfold, and giving fragments that differ only in H their own sizes, in place of one, moved some onsets by over 200 K, in several functionals alike. Growth counts as the film's where it's near its composition, the precursor doesn't go on depositing with its residues, and no one foreign solid stays favoured, with over one atom a nm² of its foreign elements on the face, through all the doses (in unlimited growth, the precursor's) of the last cycle, or of most of the last ones where they swing. One usually is after some dose, so a real film may be impure. Growth doesn't count as self-limited where a longer dose of the precursor, or of a co-reactant with Al or Zn, was found to raise the deposit steeply, to several layers. All four functionals put every checked deposition from a halide, a carbonyl or RuO4 too far uphill, by about half of its enthalpy's mean size, so a lack of growth, or etching, may be false even where they agree. This model missed our pass mark against published processes (70% of each outcome right, and temperatures within 50 K, better than guessing their median and 75% in order). So did an earlier version, whose cases guided its changes. It ran at its own doses, on flat faces, and is fitted to no case, but wasn't built blind to any. Growth counted, self-limited or not, at any temperature that the paper tried, unless one foreign solid stayed favoured. The figures are rev-vdW-DF2's. Its new cases are too few for a pass. Of 6 processes that grew the metal, it grew it in 3, but all of those are just old cases with one more dose. In 6 that grew an oxide or a nitride, it grew no metal, but nothing else either. For 7 precursors, its temperatures of decomposition were a mean 219 K from the published ones (42% of the absolute temperature; +162 K with its sign), or 120 K (23%; +40 K) if their carbon can become graphite, against 85 K for guessing their median. Many of the published ones are only upper bounds, and one is disputed. On the old cases, which are no test of the changes, it grew the metal in 19 of the 24 that did (RPBE in 4, and rev-vdW-DF2 in 2 if every adsorbate crowds every other), and wrongly in 3 of the 11 that didn't. It was off by 78 K (16%; +58 K) in 18 lowest reported temperatures of growth, against 47 K for guessing, and by 267 K (50%; +255 K) in 8 of decomposition, or 126 K (24%; +37 K) with graphite, against 86 K. Temperatures outside 50 to 650 °C count as those ends, and without graphite 9 of the 15 precursors didn't decompose below 650 °C. Most of the processes that grew the metal burn the ligands of Ru, Rh or Ir, and none confirms the model's growth from a chloride, or of a silicide or an aluminide. The model also missed our pass mark on published processes for Co, Cu, Ni, Pt, W and four nitrides, with no silicide or aluminide among them. They were listed beforehand, but the model was then changed after runs on closely related cycles, and a few weren't calculated. In rev-vdW-DF2 it grew the metal in 13 of 15 that did (7 if every adsorbate crowds every other, and 4 in RPBE), though two of those were only a Cu precursor's own decomposition. The count stayed at 13 until more of nitrogen's steps were added, which made it 14, but that came after these results had been seen, so the gain is no test. It grew the metal in just 2 of 12 more that had been set aside as poorer tests. It grew a conducting nitride in 2 of 10 that did, and only from 450 °C. Of 28 that gave an oxide, another nitride or nothing, it wrongly grew the conductor in 11 (4 with that crowding), and nothing in 14. With O₂ or O₃ as the only co-reactant, all 12 processes of Co, Cu, Ni and W really gave oxides, but it gave the metal in 7. It was off by a mean 122 K (23% of the absolute temperature; +89 K with its sign) in 11 lowest reported temperatures of growth, most of all on the nitrides, against 79 K for guessing their median. In 11 temperatures of decomposition, many only bounds and none on Cu or Ni, it was off by 264 K (51%; +264 K), or 135 K (26%; +84 K) with graphite, against 66 K. Those figures count as 650 °C the 2 that didn't grow below that, and the 7 that didn't decompose (1 with graphite)."], "members": [{"member": "W((CH3)3CN)2(N(CH3)2)2", "note": "Any metal from the precursor by itself grows at this compound face's rates, though it would soon cover the face, so such growth may be false. The precursor's carbon has no sink in the model's main runs, so any that stays shuts the face, and limits the growth by assumption. A lack of deposition by the precursor alone, or a window's upper end, is therefore no sign that it's stable. In the other limit, if its carbon can also become graphite with no barrier, which may be too easy, the precursor alone first goes on depositing at 600 °C in rev-vdW-DF2. Only bare C atoms and chains become graphite, so any other fragments can jam the face, and delay that by over 100 K. Near or below the simulated amounts of N*, DFT's layers rebuild the face or react, so their saturation is unsure, and a real face may go on reacting.", "rev-vdW-DF2": 0.0, "r²SCAN+rVV10": 0.0, "optB88-vdW": 0.0, "RPBE": 0.0}, {"member": "W(C6H6)2", "note": "The precursor's carbon has no sink in the model's main runs, so any that stays shuts the face, and limits the growth by assumption. A lack of deposition by the precursor alone, or a window's upper end, is therefore no sign that it's stable. In the other limit, if its carbon can also become graphite with no barrier, which may be too easy, the precursor alone first goes on depositing at 650 °C in rev-vdW-DF2. Only bare C atoms and chains become graphite, so any other fragments can jam the face, and delay that by over 100 K. ", "rev-vdW-DF2": 0.0, "r²SCAN+rVV10": 0.0, "optB88-vdW": 0.0, "RPBE": 0.0}, {"member": "W(CH3)6", "note": "Any metal from the precursor by itself grows at this compound face's rates, though it would soon cover the face, so such growth may be false. The precursor's carbon has no sink in the model's main runs, so any that stays shuts the face, and limits the growth by assumption. A lack of deposition by the precursor alone, or a window's upper end, is therefore no sign that it's stable. In the other limit, if its carbon can also become graphite with no barrier, which may be too easy, the precursor alone first goes on depositing at 275 °C in rev-vdW-DF2. Only bare C atoms and chains become graphite, so any other fragments can jam the face, and delay that by over 100 K. Near or below the simulated amounts of CHC*, DFT's layers rebuild the face or react, so their saturation is unsure, and a real face may go on reacting.", "rev-vdW-DF2": 0.0, "r²SCAN+rVV10": 0.0, "optB88-vdW": 0.0, "RPBE": 0.0}, {"member": "W(CO)6", "note": "Any metal from the precursor by itself grows at this compound face's rates, though it would soon cover the face, so such growth may be false. The precursor's carbon has no sink in the model's main runs, so any that stays shuts the face, and limits the growth by assumption. A lack of deposition by the precursor alone, or a window's upper end, is therefore no sign that it's stable. In the other limit, if its carbon can also become graphite with no barrier, which may be too easy, the precursor alone first goes on depositing at 250 °C in rev-vdW-DF2. Only bare C atoms and chains become graphite, so any other fragments can jam the face, and delay that by over 100 K.", "rev-vdW-DF2": 0.0, "r²SCAN+rVV10": 0.0, "optB88-vdW": 0.0, "RPBE": 0.0}, {"member": "WBr5", "note": "Any metal from the precursor by itself grows at this compound face's rates, though it would soon cover the face, so such growth may be false. WBr4 (which is assumed to be as volatile as WCl4) leaves as fast as its vapour pressure in the model allows at 150 °C in rev-vdW-DF2; 200 °C in optB88-vdW. That rate is an upper bound, and the pressure can be several powers of ten off, so any etching, onset or end of growth there is unsure. Near or below the simulated amounts of Br*, DFT's layers rebuild the face or react, so their saturation is unsure, and a real face may go on reacting.", "rev-vdW-DF2": 0.0, "r²SCAN+rVV10": 0.0, "optB88-vdW": 0.0, "RPBE": 0.0}, {"member": "WCl5", "note": "WCl4 leaves as fast as its vapour pressure in the model allows at 125 to 150 °C in rev-vdW-DF2; 75 °C in r²SCAN+rVV10; 175 °C in optB88-vdW. That rate is an upper bound, and the pressure can be several powers of ten off, so any etching, onset or end of growth there is unsure. Near or below the simulated amounts of Cl*, DFT's layers rebuild the face or react, so their saturation is unsure, and a real face may go on reacting.", "rev-vdW-DF2": 0.0, "r²SCAN+rVV10": 0.0, "optB88-vdW": 0.0, "RPBE": 0.0}, {"member": "WCl6", "note": "Near or below the simulated amounts of Cl*, DFT's layers rebuild the face or react, so their saturation is unsure, and a real face may go on reacting.", "rev-vdW-DF2": 0.0, "r²SCAN+rVV10": 0.0, "optB88-vdW": 0.0, "RPBE": 0.0}, {"member": "WF6", "note": "Near or below the simulated amounts of F*, DFT's layers rebuild the face or react, so their saturation is unsure, and a real face may go on reacting.", "rev-vdW-DF2": 0.0, "r²SCAN+rVV10": 0.0, "optB88-vdW": 0.0, "RPBE": 0.0}, {"member": "WO2Cl2", "note": "SiO leaves as fast as its vapour pressure in the model allows at 550 °C in rev-vdW-DF2; 600 to 650 °C in optB88-vdW; 425 °C in RPBE. That rate is an upper bound, and the pressure can be several powers of ten off, so any etching, onset or end of growth there is unsure. In rev-vdW-DF2 WO2Cl2's dose is over 10,000 times its vapour pressure at 50 °C, so it would probably just condense there. The model doesn't let it, so any growth there may be false. Near or below the simulated amounts of O*, DFT's layers rebuild the face or react, so their saturation is unsure, and a real face may go on reacting.", "rev-vdW-DF2": 0.0, "r²SCAN+rVV10": 0.0, "optB88-vdW": 0.0, "RPBE": 0.0}, {"member": "WOCl4", "note": "WOCl3 leaves as fast as its vapour pressure in the model allows at 150 °C in optB88-vdW. That rate is an upper bound, and the pressure can be several powers of ten off, so any etching, onset or end of growth there is unsure. Up to 400 °C the film is etched as WOCl3 in only some functionals (325 to 400 °C in rev-vdW-DF2; 375 to 400 °C in optB88-vdW), so that may be their error. Near or below the simulated amounts of O*, DFT's layers rebuild the face or react, so their saturation is unsure, and a real face may go on reacting.", "rev-vdW-DF2": 0.0, "r²SCAN+rVV10": 0.0, "optB88-vdW": 0.0, "RPBE": 0.0}, {"member": "WOF4", "note": "Near or below the simulated amounts of F* and O*, DFT's layers rebuild the face or react, so their saturation is unsure, and a real face may go on reacting.", "rev-vdW-DF2": 0.0, "r²SCAN+rVV10": 0.0, "optB88-vdW": 0.0, "RPBE": 0.0}], "agreement": {"margin": 25.0, "all methods but RPBE": {"on_each_member's_sign": {"agree": 0, "disagree": 0, "too_close_to_tell": 11}, "on_each_pair's_order": {"agree": 0, "disagree": 0, "too_close_to_tell": 55}}, "all methods": {"on_each_member's_sign": {"agree": 0, "disagree": 0, "too_close_to_tell": 11}, "on_each_pair's_order": {"agree": 0, "disagree": 0, "too_close_to_tell": 55}}, "r²SCAN+rVV10 against rev-vdW-DF2": {"on_each_member's_sign": {"agree": 0, "disagree": 0, "too_close_to_tell": 11}, "on_each_pair's_order": {"agree": 0, "disagree": 0, "too_close_to_tell": 55}, "mean_difference": 0.0, "mean_absolute_difference_as_percent_of_the_mean_size": null, "mean_absolute_difference_in_changes_between_members_as_percent_of_their_mean_size": null}, "optB88-vdW against rev-vdW-DF2": {"on_each_member's_sign": {"agree": 0, "disagree": 0, "too_close_to_tell": 11}, "on_each_pair's_order": {"agree": 0, "disagree": 0, "too_close_to_tell": 55}, "mean_difference": 0.0, "mean_absolute_difference_as_percent_of_the_mean_size": null, "mean_absolute_difference_in_changes_between_members_as_percent_of_their_mean_size": null}, "RPBE against rev-vdW-DF2": {"on_each_member's_sign": {"agree": 0, "disagree": 0, "too_close_to_tell": 11}, "on_each_pair's_order": {"agree": 0, "disagree": 0, "too_close_to_tell": 55}, "mean_difference": 0.0, "mean_absolute_difference_as_percent_of_the_mean_size": null, "mean_absolute_difference_in_changes_between_members_as_percent_of_their_mean_size": null}}}]}